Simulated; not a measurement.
{"film": "amorphous In–Ga–Zn oxide (In:Ga:Zn = 4:1:1)", "defect": "an oxygen vacancy", "series": "Oxygen vacancies in amorphous In–Ga–Zn oxide (In:Ga:Zn = 4:1:1), from site to site", "method": "Plane-wave PAW DFT in our DFT code, at the one k-point (¼, ¼, ¼) and at the film's own fixed lattice. r²SCAN found the structures, with the middle of a smooth cutoff at 330 eV in the searches and then at 540 eV. HSE06, DD-PBE0 and HISS are single points at those structures, at 510 eV. DD-PBE0 has 1/ε∞ = 0.257 of exact exchange, by the film's calculated ε∞, and HISS is a double range-separated hybrid. An even number of electrons was relaxed without spin, and then tested for a lower magnetic state in r²SCAN, but in the hybrids only at saddles with a narrow gap. \"HSE06, relaxed\" is no single point, but has each structure converged again in HSE06. At each charge DFT relaxed starting structures about the site, and for a full shell that stayed there a learned potential proposed more. The lowest form at the site was taken, which needn't be the lowest in the cell. Where hops were searched, it then settled, step by step, into any lower minimum that it reaches with its electrons kept, either over less than 0.2 eV or, if that minimum is no hop away, by a way no higher than its lowest hop. Values are for the settled form unless they say otherwise. A vacancy lies at that O site of the perfect film which is left over when all O are matched to those by the least movement, so it can move while trapped electrons stay on some of the same metals. An ionised one often settles at another site, and its main level then includes that move. Annealing, which wasn't done, would let an ionised one find lower sites and the glass close up further about it, and so raise its levels. A hop moves an O or H by over 1.5 Å to another site, or changes what an H is bonded to. It keeps any trapped electrons at every minimum and saddle on its way, and in r²SCAN has a barrier back of at least 0.15 eV. Its barrier is r²SCAN's highest saddle over the start, with no zero-point energy or correction for images. Where it has several, those within 0.1 eV of that one were tested too, and some lower ones, as where its prefactor is large. Its rate adds the waiting time over any of them that lengthens the wait by a quarter or more in some method. An untested one may still be the slowest. A rate is along that one way, and counts no time in any minimum but the start. A hop's end may fall further. A single hop may be undone, so these aren't the activation energies of diffusion. Climbing-image nudged elastic bands (NEBs) ran towards the likeliest neighbouring minima. A saddle was sought at each hump, and any that converged was relaxed down both sides, until saddles, or NEBs with no hump, joined the two ends, or a few rounds had run. The lowest hops found are given, with each sort of end in turn. Rates are from harmonic transition-state theory with quantum modes and no thermal expansion, times Skodje and Truhlar's tunnelling factor for a parabolic barrier. A prefactor is one saddle's rate divided by exp(−barrier/kT), so it includes the zero-point energy, which the barrier leaves out. Every method's rate has r²SCAN's prefactor, in which any other mode within 15 cm⁻¹ of zero counts as 15. The modes are the whole cell's, at the lower cutoff. Structures and charges are r²SCAN's. In, Ga and Zn count as bonded to O within 2.65, 2.35 and 2.5 Å, and to H within 2.45, 2.2 and 2.25. A bond to O is broken or made if it passes that by 0.15 Å on both sides. Coordinates are in Å from the O, the vacant site, the H or the middle of two H.", "film's_making": "The film is modelled by 7 cubic, periodic and stoichiometric cells of 174 atoms, with no surface and no hydrogen of their own. A learned potential cooled each from a melt, at 10 K/ps from 1,900 to 700 K, at no pressure. 1 more of this film's cells was dropped for beginning to crystallise. r²SCAN relaxed the cells to zero pressure, though a cube keeps a shear stress of about 1 GPa, and aged them: it put a vacancy (neutral, and +2) or a proton at each O, or a hydride beside each metal atom, relaxed, undid that and relaxed again, and kept any form that was over 0.04 eV lower with no O–O or metal–metal bond. A wider search can still find lower ones. A sputtered or ALD film isn't made so, and its structure may differ.", "known_errors": "At 34 sites r²SCAN's search was repeated with twice the effort and another seed. Of their 50 lowest barriers, 37 stayed within 0.05 eV. The rest moved by a median of 24%, and three several-fold, mostly as the defect began in another form. At the full cutoff and with opposite finite differences, 12 hops' r²SCAN prefactors moved by 0.08 of a decade (root mean square; 20%), but the harmonic approximation itself wasn't tested. Converged again in cells eight times as large, in r²SCAN at the lower cutoff, 61 barriers moved by 0.10 eV (root mean square; 12% of their mean), and most where the defect rearranges the film widely. Nine more had saddles whose filled level lay over r²SCAN's conduction edge or within 0.3 eV of it, and at least four of those ionised. Even with their electrons kept at the defect, the nine fell by 25% on average (17% in HSE06 at those structures), and two by over 75%. At the same structures, 31 r²SCAN barriers differed in VASP by 0.05 eV (root mean square; 6%). Against the RPA at the same structures, 36 barriers of defects with H were on average 12% lower in r²SCAN, and 7 to 8% in HSE06 and DD-PBE0, while HISS's scattered by 12%. For 24 of bare vacancies, the root mean square difference was 5% in HSE06 and DD-PBE0, 10% in r²SCAN and 14% in HISS. ", "lab_check": "We found no measured barrier or rate that is known to be this defect's, so these values are unchecked. Models of films' anneals and transistors' drift that were built on like calculations have missed their tests against measurements.", "cell": {"atoms": "In48 Ga12 Zn12 O102", "side_Å": 13.18, "film's_density_g/cm³": 6.37}, "site": "cell 3, site 166 (In2GaZn), an O that was chosen at random, apart from its cell's others", "charges": [{"charge": "+2", "start": {"vacant_O_site_in_the_perfect_film": {"its_metals_(and_how_many_O_each_has)": "Ga at 2.00 Å (5 O), Zn at 2.07 Å (5 O), In at 2.27 Å (6 O), In at 2.30 Å (6 O)", "Bader_charge_e": -1.33, "electron's_potential_energy_over_the_mean_at_O_eV": 0.46}}, "search": "11 relaxations at neighbouring places, 18 NEBs and 16 saddles", "hops": [{"hop": "the vacancy moves", "saddles_on_the_way": 3, "film's_change": {"furthest_move": "O by 1.59 Å", "move_over_0.5_Å": "12 O, 4 In and 1 Zn", "bonds_broken": "6 In–O, 1 Ga–O and 1 Zn–O", "bonds_made": "4 In–O and 1 Zn–O"}, "saddle": {"its_unstable_mode_moves_most": "O", "moving_O's_metals": "Ga at 1.76 Å (4 O), In at 1.98 Å (5 O)", "atoms_within_3.5_Å_of_the_moving_O_xyz": "O 0.00 0.00 0.00; Ga -1.38 0.70 -0.84; In 1.27 -0.34 1.48; O -1.57 -0.58 -2.24; O -0.81 2.38 -1.34; In 1.42 2.31 -1.09; O 2.16 -1.94 0.33; In -1.24 -2.55 -1.13; O 0.62 -2.44 -1.98; O -3.08 1.03 -0.20; O 2.92 0.72 -1.26; O 0.73 0.82 3.16; O 1.01 1.23 -3.01; O -1.30 2.65 1.83", "imaginary_wavenumber_cm⁻¹": 168}, "end": {"metals_about_the_emptied_site": "In2Ga"}, "end_over_the_start_eV": {"r²SCAN": -0.05, "HSE06": 0.01, "DD-PBE0": 0.01, "HISS": 0.06, "HSE06, relaxed": -0.01}, "barrier_eV": {"r²SCAN": 0.57, "HSE06": 0.64, "DD-PBE0": 0.64, "HISS": 0.68, "HSE06, relaxed": 0.6}, "barrier's_range_across_methods": {"eV": 0.11, "percent_of_their_mean": 18}, "zero-point_change_eV": -0.03, "rates": {"100 °C": {"prefactor_THz": 19.0, "log10_of_the_rate_per_second": {"r²SCAN": 5.5, "HSE06": 4.7, "DD-PBE0": 4.6, "HISS": 4.0, "HSE06, relaxed": 5.2}, "range_in_decades": 1.5}, "250 °C": {"prefactor_THz": 18.0, "log10_of_the_rate_per_second": {"r²SCAN": 7.7, "HSE06": 7.1, "DD-PBE0": 7.1, "HISS": 6.7, "HSE06, relaxed": 7.5}, "range_in_decades": 1.1}, "400 °C": {"prefactor_THz": 17.0, "log10_of_the_rate_per_second": {"r²SCAN": 8.9, "HSE06": 8.5, "DD-PBE0": 8.4, "HISS": 8.1, "HSE06, relaxed": 8.7}, "range_in_decades": 0.8}}}, {"hop": "the vacancy moves", "saddles_on_the_way": 1, "film's_change": {"furthest_move": "O by 1.70 Å", "move_over_0.5_Å": "6 O, 1 Ga, 4 In and 1 Zn", "bonds_broken": "5 In–O, 1 Ga–O and 2 Zn–O", "bonds_made": "5 In–O, 1 Ga–O and 2 Zn–O"}, "saddle": {"its_unstable_mode_moves_most": "Ga", "moving_O's_metals": "Zn at 2.08 Å (5 O), In at 2.08 Å (5 O), In at 2.10 Å (5 O)", "atoms_within_3.5_Å_of_the_moving_O_xyz": "O 0.00 0.00 0.00; Zn -1.49 1.28 0.67; In 0.01 0.47 -2.02; In 0.88 0.17 1.90; Ga -1.29 -1.88 0.91; O -1.10 -0.57 2.17; O -1.89 1.07 -1.44; O -0.30 2.06 2.17; O 2.19 -1.39 1.60; O -2.66 -1.77 -0.32; O 1.93 0.63 -2.77; O -0.59 -3.43 0.29; O 2.60 1.38 1.88", "imaginary_wavenumber_cm⁻¹": 126}, "end": {"metals_about_the_emptied_site": "In2Ga"}, "end_over_the_start_eV": {"r²SCAN": 0.12, "HSE06": 0.02, "DD-PBE0": 0.0, "HISS": -0.18, "HSE06, relaxed": 0.0}, "barrier_eV": {"r²SCAN": 0.82, "HSE06": 0.73, "DD-PBE0": 0.73, "HISS": 0.67, "HSE06, relaxed": 0.73}, "barrier's_range_across_methods": {"eV": 0.15, "percent_of_their_mean": 21}, "zero-point_change_eV": 0.03, "rates": {"100 °C": {"prefactor_THz": 2.6, "log10_of_the_rate_per_second": {"r²SCAN": 1.3, "HSE06": 2.5, "DD-PBE0": 2.6, "HISS": 3.4, "HSE06, relaxed": 2.6}, "range_in_decades": 2.1}, "250 °C": {"prefactor_THz": 3.2, "log10_of_the_rate_per_second": {"r²SCAN": 4.6, "HSE06": 5.5, "DD-PBE0": 5.5, "HISS": 6.1, "HSE06, relaxed": 5.5}, "range_in_decades": 1.5}, "400 °C": {"prefactor_THz": 3.5, "log10_of_the_rate_per_second": {"r²SCAN": 6.4, "HSE06": 7.1, "DD-PBE0": 7.1, "HISS": 7.5, "HSE06, relaxed": 7.1}, "range_in_decades": 1.2}}}, {"hop": "the vacancy moves", "saddles_on_the_way": 1, "film's_change": {"furthest_move": "O by 2.58 Å", "move_over_0.5_Å": "17 O, 6 In, 1 Zn and 1 Ga", "bonds_broken": "9 In–O and 3 Zn–O", "bonds_made": "14 In–O and 2 Zn–O"}, "saddle": {"its_unstable_mode_moves_most": "O", "moving_O's_metals": "In at 2.05 Å (5 O), In at 2.14 Å (5 O), In at 2.52 Å (6 O), In at 2.58 Å (6 O)", "atoms_within_3.5_Å_of_the_moving_O_xyz": "O 0.00 0.00 0.00; In -0.93 -1.32 1.26; In 1.18 1.78 0.07; In 2.14 -1.26 0.46; O 2.33 0.28 -0.97; In -1.27 -0.96 -2.03; O -1.92 0.63 1.96; O -1.26 -2.47 -0.59; O 0.79 -2.34 1.64; Zn -2.98 0.61 0.36; O 0.51 -0.83 -3.08; O 0.15 3.01 -1.25; O 0.67 2.51 2.00; Ga 2.22 -1.04 -2.45; O -3.21 -0.37 -1.34", "imaginary_wavenumber_cm⁻¹": 97}, "end": {"metals_about_the_emptied_site": "In3Zn"}, "end_over_the_start_eV": {"r²SCAN": 0.74, "HSE06": 0.9, "DD-PBE0": 0.91, "HISS": 1.13, "HSE06, relaxed": 0.88}, "barrier_eV": {"r²SCAN": 1.38, "HSE06": 1.46, "DD-PBE0": 1.47, "HISS": 1.63, "HSE06, relaxed": 1.44}, "barrier's_range_across_methods": {"eV": 0.25, "percent_of_their_mean": 17}, "zero-point_change_eV": -0.03, "rates": {"100 °C": {"prefactor_THz": 12.0, "log10_of_the_rate_per_second": {"r²SCAN": -5.5, "HSE06": -6.6, "DD-PBE0": -6.7, "HISS": -8.9, "HSE06, relaxed": -6.3}, "range_in_decades": 3.4}, "250 °C": {"prefactor_THz": 12.0, "log10_of_the_rate_per_second": {"r²SCAN": -0.2, "HSE06": -1.0, "DD-PBE0": -1.1, "HISS": -2.6, "HSE06, relaxed": -0.8}, "range_in_decades": 2.4}, "400 °C": {"prefactor_THz": 11.0, "log10_of_the_rate_per_second": {"r²SCAN": 2.8, "HSE06": 2.1, "DD-PBE0": 2.1, "HISS": 0.9, "HSE06, relaxed": 2.3}, "range_in_decades": 1.9}}}]}], "note_on_the_runs": "A run of rough relaxations has up to four, with the time of all and the steps of the longest.", "run_times": ["rough r²SCAN relaxations of a search, in our DFT code, 3 runs (173 atoms): 166 to 616 s each on 8 vCPUs (AMD EPYC).", "rough r²SCAN bands, with their saddles and descents, in our DFT code, 18 runs (173 atoms): 105 to 1,435 s each on 8 vCPUs (AMD EPYC).", "r²SCAN saddle search and single point, in our DFT code, 3 runs (173 atoms): 297 to 361 s each on 8 vCPUs (AMD EPYC).", "single points in HSE06, DD-PBE0, HISS, with the search for lower states, in our DFT code, 6 runs (173 atoms): 41 to 54 s each on one H200.", "HSE06 saddle search and single point, in our DFT code, 3 runs (173 atoms): 33 to 41 s each on one H200.", "r²SCAN relaxation and single point, in our DFT code, 3 runs (173 atoms): 281 to 316 s each on 8 vCPUs (AMD EPYC).", "HSE06 relaxation and single point, in our DFT code, 3 runs (173 atoms): 26 to 32 s each on one H200.", "the whole cell's rough r²SCAN force constants, by finite differences, in our DFT code, 4 runs (173 atoms): 178 to 208 s each on one H200."]}